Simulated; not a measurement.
{"property": "nucleation of a metal on a surface: a small cluster, flat against heaped", "metal": "Sn", "atoms": 5, "substrate": "bare TiN(100)", "series": ["Sn clusters on bare TiN(100), by the number of atoms", "Clusters of 5 atoms on bare TiN(100), by the metal", "Clusters of 5 Sn atoms, by the substrate"], "slab": "The slab was cut from the bulk crystal, with 4 atomic layers. The lowest 2 are held at the bulk's places. Its cell has 104 atoms. ", "method": "Plane-wave PAW DFT, with a dipole correction, a 3×3 k-mesh and 0.15 eV of Gaussian smearing, from which the energies are extrapolated to none. r²SCAN+rVV10 (cutoff 510 eV) chose the structures. RPBE (510 eV) and PBEsol (510 eV) relaxed those again wherever they give a value, with no wider search. All are on r²SCAN+rVV10's lattice. In the DFT code each final energy had a search for lower electronic states with collinear spins, which doesn't try every magnetic order. There is no spin–orbit, zero-point or thermal term, and no vibrations were calculated. The free atom is in each method's lowest state, which needn't be the real atom's.", "search": "The learned potentials PET-MAD-S v1.6.0 and PET-OMat-S v1.0.0 (with D3) and a third one relaxed 490 random, grown and altered starts, and any that split or came within 4.3 Å of its periodic image was dropped. r²SCAN+rVV10 at 450 eV on a 2×2 k-mesh shifted off Γ began to relax 22 of their low structures, and went on with 8, of which 4 had the full settings. A potential also chose some of the relaxations' steps, but every structure here ends on DFT's own forces (at most 0.06 eV/Å, or 0.08 in the other relaxed methods).", "definitions": "A cluster is heaped if an atom sits on top of others, or stands over 1.2 Å above one and clearly further from the slab, so an upright one counts. Any other is called flat, and can be tilted, puckered or even three-dimensional. Either may be a saddle. One under which a bond of the slab has parted counts apart, as reacted. Reactions, alloying and defects weren't searched for. But for their difference, the energies are of the lower of flat and heaped, and a positive binding is a gain.", "known_errors": "This method missed our own marks against measurements. In r²SCAN+rVV10, dimers' binding on metals had a median error of 47% (0.09 eV; always guessing the measured median gives 34%), too strong in 6 of 14, with the right sign in 10 of 11 changes over 0.1 eV. Lone atoms' binding, nearly all on metals, had a median error of 26% (0.53 eV; always guessing the measured median gives 15%), too strong in 21 of 26, with the right sign in 48 of 62 changes over 0.1 eV. Whether the flat cluster of six is the lower gave the observed wetting in 50 of 59 pairs, and wrongly said 'wets' in 9 and 'does not wet' in 0, while guessing that metals alone are wetted gets 50. No nitride, silica or passivated face was among these. A search of twice the effort from another seed, on 25 random pairs of this sort, ended over 0.1 eV lower for 8 of 129 structures and as much higher for 1 (by at most 1.2 eV, or 11% of that one's binding against free atoms). It found 6 forms that the first hadn't, and missed 3. With a denser mesh (and a metal one layer thicker) or a wider sheet, the binding per atom of 12 clusters of four against free atoms moved by at most 0.09 eV (2%). Heaped less flat moved by at most 0.11 eV (10% of its mean size), but for one case whose new search missed the lowest heap, by 2.0 eV.", "doubts": ["Some of these results are doubtful; see the notes after them."], "energies_eV": {"heaped less flat, for the whole cluster (positive if flat is lower)": {"r²SCAN+rVV10": 0.04, "RPBE": -0.79, "PBEsol": 0.22}, "binding per atom, against lone adatoms": {"r²SCAN+rVV10": 0.19, "RPBE": 0.45, "PBEsol": 0.32}, "binding of the last atom, against a lone adatom": {"r²SCAN+rVV10": 0.12, "RPBE": 0.98, "PBEsol": 0.24}, "binding per atom, against free atoms": {"r²SCAN+rVV10": 3.2, "RPBE": 2.55, "PBEsol": 3.32}, "binding against two clusters, of 3 and 2 atoms": {"r²SCAN+rVV10": -0.03, "RPBE": 0.73, "PBEsol": 0.23}}, "agreement_on_the_sign": {"heaped less flat, for the whole cluster (positive if flat is lower)": "the methods disagree", "binding per atom, against lone adatoms": "all 3 methods agree"}, "structures_in_r²SCAN+rVV10": {"surface_cell_ang": [[10.77, 0.0], [0.0, 10.77]], "flat": {"shape": "planar", "raised_atoms": 0, "distances_between_neighbours_ang": [2.95, 3.04, 3.04, 3.11, 3.15], "each_atom's_nearest_in_the_slab_ang": ["N 2.35", "N 2.64", "N 2.30", "N 2.28", "N 2.23"], "heights_over_the_clean_slab's_highest_atom_but_H_ang": [2.27, 2.56, 2.26, 2.21, 2.14], "largest_move_of_a_slab_atom_but_H_ang": 0.15, "bader_charge_e": 0.07, "atoms'_Hirshfeld_moments_muB": [0.0, 0.0, 0.0, 0.0, 0.0], "moment_of_the_cell_muB": 0.0, "work_function_eV": 3.82, "binding_within_the_cluster_lifted_off_and_frozen_eV": 9.03, "binding_of_that_frozen_cluster_to_the_slab_eV": 6.96, "distance_to_its_periodic_image_ang": 6.0, "atoms_from_its_middle_ang": ["Sn -1.60 -1.17 -0.02", "Sn 0.08 1.24 0.27", "Sn 1.04 -2.80 -0.03", "Sn 2.80 -0.32 -0.08", "Sn -2.32 3.05 -0.15"], "nearest_slab_atoms_ang": ["N -2.29 2.99 -2.38", "N 2.68 -0.32 -2.36", "N 1.04 -2.80 -2.33", "N -1.46 -1.16 -2.37", "N 0.20 1.36 -2.36", "Ti -2.70 5.10 -2.40", "Ti -1.92 0.92 -2.35", "Ti 4.80 0.10 -2.40", "Ti -0.18 3.43 -2.37", "Ti -3.56 -1.57 -2.40", "Ti -4.42 2.57 -2.40", "Ti 0.60 -0.69 -2.30", "Ti 3.17 -2.44 -2.41", "Ti 2.29 1.82 -2.40", "Ti 1.45 -4.92 -2.41", "Ti -1.07 -3.26 -2.42"]}, "heaped": {"shape": "three-dimensional", "raised_atoms": 1, "distances_between_neighbours_ang": [2.9, 2.9, 2.95, 2.95, 2.95, 3.05, 3.09, 3.1, 3.4], "each_atom's_nearest_in_the_slab_ang": ["N 2.74, Ti 3.04", "Ti 3.17, N 3.24, N 3.24, Ti 3.24", "Ti 3.64", "Ti 5.16", "N 2.74, Ti 3.04"], "heights_over_the_clean_slab's_highest_atom_but_H_ang": [2.54, 2.77, 3.57, 5.07, 2.54], "largest_move_of_a_slab_atom_but_H_ang": 0.11, "bader_charge_e": -0.69, "atoms'_Hirshfeld_moments_muB": [0.0, 0.0, 0.0, 0.0, 0.0], "moment_of_the_cell_muB": 0.0, "work_function_eV": 4.21, "binding_within_the_cluster_lifted_off_and_frozen_eV": 11.74, "binding_of_that_frozen_cluster_to_the_slab_eV": 4.2, "distance_to_its_periodic_image_ang": 7.5, "atoms_from_its_middle_ang": ["Sn -0.80 -1.51 -0.76", "Sn -1.86 1.24 -0.53", "Sn 1.89 -1.26 0.27", "Sn -0.32 0.21 1.77", "Sn 1.08 1.32 -0.76"], "nearest_slab_atoms_ang": ["N -0.13 -1.70 -3.41", "N 1.52 0.77 -3.41", "Ti 1.10 2.86 -3.38", "Ti -2.22 -2.11 -3.38", "Ti -3.04 2.03 -3.36", "N -2.66 -0.05 -3.39", "N -0.98 2.47 -3.39", "Ti -0.58 0.39 -3.38"]}}, "lone_adatom": {"binding_against_the_free_atom_eV": {"r²SCAN+rVV10": 3.01, "RPBE": 2.1, "PBEsol": 3.0}, "in_r²SCAN+rVV10": {"each_atom's_nearest_in_the_slab_ang": ["N 2.18"], "heights_over_the_clean_slab's_highest_atom_but_H_ang": [2.06], "largest_move_of_a_slab_atom_but_H_ang": 0.12, "bader_charge_e": -0.22, "atoms'_Hirshfeld_moments_muB": [0.0], "moment_of_the_cell_muB": 0.0, "work_function_eV": 3.44}}, "free_atom's_unpaired_electrons": {"r²SCAN+rVV10": 2.0, "RPBE": 2.0, "PBEsol": 2.0}, "clean_slab_in_r²SCAN+rVV10": {"work_function_eV": 2.77}, "other_runs": "Those of the lone adatom, the clean slab and the other references are in this pair's record of two atoms, and each smaller cluster's in its own.", "notes_on_the_results": {"doubts": ["With 5 Sn a learned potential gave a lower structure that came too near its periodic image, such as an endless chain, so a larger cell may hold a lower and longer shape.", "The program questioned the state or energy of the heaped cluster in RPBE (density_in_vacuum) and the free atom in PBEsol (fractionally_occupied_shell)."]}, "run_times": ["relaxations with a learned potential, and not DFT, 5 runs (109 atoms): 1 to 13 s each on one shared H100.", "search for a cluster's structures on the learned potential PET-MAD-S v1.6.0 (109 atoms): 426 s on 8 vCPUs (AMD EPYC).", "search for a cluster's structures on the learned potential PET-OMat-S v1.0.0 (109 atoms): 504 s on 8 vCPUs (AMD EPYC).", "r²SCAN+rVV10 points of a first look at a cluster, in the DFT code, 9 runs (109 atoms): 127 to 249 s each on 8 vCPUs (AMD EPYC 9755, Intel Xeon).", "r²SCAN+rVV10 points of a first look at a cluster (first steps chosen on PET-OMat-S v1.0.0, corrected to them), in the DFT code, 6 runs (109 atoms): 137 to 411 s each on 8 vCPUs (AMD EPYC 9755, Intel Xeon).", "r²SCAN+rVV10 points of a first look at a cluster (first steps chosen on PET-MAD-S v1.6.0, corrected to them), in the DFT code, 7 runs (109 atoms): 150 to 246 s each on 8 vCPUs (AMD EPYC 9755).", "r²SCAN+rVV10 points that relax a cluster (first steps chosen on PET-MAD-S v1.6.0, corrected to them), in the DFT code, 3 runs (109 atoms): 217 to 254 s each on 8 vCPUs (AMD EPYC 9755, Intel Xeon).", "r²SCAN+rVV10 points that relax a cluster (first steps chosen on PET-OMat-S v1.0.0, corrected to them), in the DFT code (109 atoms): 494 s on 8 vCPUs (AMD EPYC 9755).", "r²SCAN+rVV10 points that relax a cluster, with the search for lower states (first steps chosen on PET-MAD-S v1.6.0, corrected to them), in the DFT code, 3 runs (109 atoms): 780 to 1,397 s each on 32 vCPUs (AMD EPYC 9755).", "r²SCAN+rVV10 points that relax a cluster, with the search for lower states, in the DFT code (109 atoms): 999 s on 32 vCPUs (Intel Xeon).", "RPBE points that relax a cluster, with the search for lower states (first steps chosen on PET-MAD-S v1.6.0, corrected to them), in the DFT code (109 atoms): 535 s on 32 vCPUs (AMD EPYC 9755).", "PBEsol points that relax a cluster, with the search for lower states (first steps chosen on PET-MAD-S v1.6.0, corrected to them), in the DFT code (109 atoms): 541 s on 32 vCPUs (AMD EPYC 9755).", "r²SCAN+rVV10 single points of a cluster lifted off its slab, with the search for lower states, in the DFT code, 2 runs (5 atoms): 216 to 574 s each on 8 vCPUs (AMD EPYC 9755).", "RPBE points that relax a cluster, with the search for lower states, in the DFT code (109 atoms): 693 s on 32 vCPUs (AMD EPYC 9755).", "PBEsol points that relax a cluster, with the search for lower states, in the DFT code (109 atoms): 619 s on 32 vCPUs (AMD EPYC 9755)."]}